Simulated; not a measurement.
{"film": "amorphous In–Ga oxide (In:Ga = 3:1)", "defect": "two H in an oxygen vacancy", "series": "Pairs of H in oxygen vacancies in amorphous In–Ga oxide (In:Ga = 3:1), from site to site", "method": "Plane-wave PAW DFT in our DFT code, at the one k-point (¼, ¼, ¼) and at the film's own fixed lattice. r²SCAN found the structures, with the middle of a smooth cutoff at 330 eV in the searches and then at 540 eV. HSE06, DD-PBE0 and HISS are single points at those structures, at 510 eV. DD-PBE0 has 1/ε∞ = 0.255 of exact exchange, by the film's calculated ε∞, and HISS is a double range-separated hybrid. An even number of electrons was relaxed without spin, and then tested for a lower magnetic state in r²SCAN, but in the hybrids only at saddles with a narrow gap. \"HSE06, relaxed\" is no single point, but has each structure converged again in HSE06. At each charge DFT relaxed starting structures about the site, and for a full shell that stayed there a learned potential proposed more. The lowest form at the site was taken, which needn't be the lowest in the cell. Where hops were searched, it then settled, step by step, into any lower minimum that it reaches with its electrons kept, either over less than 0.2 eV or, if that minimum is no hop away, by a way no higher than its lowest hop. Values are for the settled form unless they say otherwise. At charge 0 only forms with both H on metals were searched, and others may lie lower. At +2, which was searched less widely, the pair is H₂, or one H on metal with a hydroxyl near it. A hop moves an O or H by over 1.5 Å to another site, or changes what an H is bonded to. It keeps any trapped electrons at every minimum and saddle on its way, and in r²SCAN has a barrier back of at least 0.15 eV. Its barrier is r²SCAN's highest saddle over the start, with no zero-point energy or correction for images. Where it has several, those within 0.1 eV of that one were tested too, and some lower ones, as where its prefactor is large. Its rate adds the waiting time over any of them that lengthens the wait by a quarter or more in some method. An untested one may still be the slowest. A rate is along that one way, and counts no time in any minimum but the start. A hop's end may fall further. A single hop may be undone, so these aren't the activation energies of diffusion. Climbing-image nudged elastic bands (NEBs) ran towards the likeliest neighbouring minima. A saddle was sought at each hump, and any that converged was relaxed down both sides, until saddles, or NEBs with no hump, joined the two ends, or a few rounds had run. The lowest hops found are given, with each sort of end in turn. Rates are from harmonic transition-state theory with quantum modes and no thermal expansion, times Skodje and Truhlar's tunnelling factor for a parabolic barrier. A prefactor is one saddle's rate divided by exp(−barrier/kT), so it includes the zero-point energy, which the barrier leaves out. Every method's rate has r²SCAN's prefactor, in which any other mode within 15 cm⁻¹ of zero counts as 15. The modes are the whole cell's, at the lower cutoff. Structures and charges are r²SCAN's. In, Ga and Zn count as bonded to O within 2.65, 2.35 and 2.5 Å, and to H within 2.45, 2.2 and 2.25. A bond to O is broken or made if it passes that by 0.15 Å on both sides. Coordinates are in Å from the O, the vacant site, the H or the middle of two H.", "film's_making": "The film is modelled by 8 cubic, periodic and stoichiometric cells of 180 atoms, with no surface and no hydrogen of their own. A learned potential cooled each from a melt, at 10 K/ps from 1,900 to 700 K, at no pressure. r²SCAN relaxed the cells to zero pressure, though a cube keeps a shear stress of about 1 GPa, and aged them: it put a vacancy (neutral, and +2) or a proton at each O, or a hydride beside each metal atom, relaxed, undid that and relaxed again, and kept any form that was over 0.04 eV lower with no O–O or metal–metal bond. A wider search can still find lower ones. A sputtered or ALD film isn't made so, and its structure may differ.", "known_errors": "At 34 sites r²SCAN's search was repeated with twice the effort and another seed. Of their 50 lowest barriers, 37 stayed within 0.05 eV. The rest moved by a median of 24%, and three several-fold, mostly as the defect began in another form. At the full cutoff and with opposite finite differences, 12 hops' r²SCAN prefactors moved by 0.08 of a decade (root mean square; 20%), but the harmonic approximation itself wasn't tested. Converged again in cells eight times as large, in r²SCAN at the lower cutoff, 61 barriers moved by 0.10 eV (root mean square; 12% of their mean), and most where the defect rearranges the film widely. Nine more had saddles whose filled level lay over r²SCAN's conduction edge or within 0.3 eV of it, and at least four of those ionised. Even with their electrons kept at the defect, the nine fell by 25% on average (17% in HSE06 at those structures), and two by over 75%. At the same structures, 31 r²SCAN barriers differed in VASP by 0.05 eV (root mean square; 6%). Against the RPA at the same structures, 36 barriers of defects with H were on average 12% lower in r²SCAN, and 7 to 8% in HSE06 and DD-PBE0, while HISS's scattered by 12%. For 24 of bare vacancies, the root mean square difference was 5% in HSE06 and DD-PBE0, 10% in r²SCAN and 14% in HISS.", "lab_check": "We found no measured barrier or rate that is known to be this defect's, so these values are unchecked. Models of films' anneals and transistors' drift that were built on like calculations have missed their tests against measurements.", "cell": {"atoms": "In54 Ga18 O108", "side_Å": 13.35, "film's_density_g/cm³": 6.51}, "site": "cell 3, site 142 (InGa2), an O that was chosen at random, apart from its cell's others", "charges": [{"charge": "0", "start": {"vacant_O_site_in_the_perfect_film": {"its_metals_(and_how_many_O_each_has)": "Ga at 1.84 Å (4 O), Ga at 1.88 Å (4 O), In at 2.18 Å (6 O)", "Bader_charge_e": -1.31, "electron's_potential_energy_over_the_mean_at_O_eV": -0.38}, "hydrogen_is": "two H on metals", "hydrogen": [{"nearest_O_Å": 2.501, "its_metals": "Ga at 1.54 Å (3 O), In at 1.94 Å (5 O)", "other_H_Å": 2.016, "Bader_charge_e": -0.45}, {"nearest_O_Å": 2.533, "its_metals": "Ga at 1.55 Å (4 O)", "other_H_Å": 2.016, "Bader_charge_e": -0.42}]}, "search": "31 relaxations at neighbouring places, 16 NEBs and 19 saddles", "ionising": "It can give electrons to the conduction band, as it becomes one H on metal and a hydroxyl. In r²SCAN the lowest such way found has its top 1.45 eV over the start. That is only an upper bound, and has no rate, since the band lies well over its true edge at this k-point.", "hops": [{"hop": "from two H on metals to one H on metal and a hydroxyl", "saddles_on_the_way": 1, "H_moves_Å": [2.85, 0.01], "film's_change": {"furthest_move": "In by 0.33 Å"}, "saddle": {"its_unstable_mode_moves_most": "H", "hydrogen": [{"nearest_O_Å": 1.338, "next_O_Å": 2.42, "between_those_O_Å": 3.05, "nearest_O's_metals": "In at 2.06 Å (6 O), In at 2.12 Å (5 O), In at 2.28 Å (5 O)", "its_metals": "Ga at 1.72 Å (3 O), In at 2.03 Å (5 O)", "other_H_Å": 3.182, "Bader_charge_e": 0.01}, {"nearest_O_Å": 2.644, "its_metals": "Ga at 1.57 Å (4 O)", "other_H_Å": 3.182, "Bader_charge_e": -0.45}], "atoms_within_3.5_Å_of_the_moving_H_xyz": "H 0.00 0.00 0.00; O -0.91 0.68 -0.71; Ga 1.33 -0.17 1.08; In 0.27 -0.96 -1.76; O 0.98 1.64 1.49; O -0.88 -2.25 -0.61; In -0.64 2.46 0.42; O 0.54 -1.22 2.42; In -2.68 0.11 -1.60; In -1.25 0.13 2.90; O 1.79 0.28 -2.59; H 2.63 -1.68 -0.64; In -0.25 -2.96 1.21; O -2.01 -1.63 1.96; O -2.18 1.67 1.75; O -0.83 -0.06 -3.36; O 3.14 -0.13 1.52", "imaginary_wavenumber_cm⁻¹": 1176}, "end": {"hydrogen_is": "one H on metal and a hydroxyl", "hydrogen": [{"nearest_O_Å": 0.974, "next_O_Å": 2.23, "between_those_O_Å": 2.7, "nearest_O's_metals": "In at 2.10 Å (6 O), In at 2.19 Å (5 O), In at 2.34 Å (5 O)", "other_H_Å": 4.855, "Bader_charge_e": 0.58}, {"nearest_O_Å": 2.529, "its_metals": "Ga at 1.56 Å (3 O)", "other_H_Å": 4.855, "Bader_charge_e": -0.44}], "trapped_electrons": {"of_the_highest_filled_level": "Ga with 3 O has 25% (and gains 0.78 e), In with 5 O has 12% (and gains 0.34 e)", "closest_of_those_metals": "Ga–In at 2.69 Å, against 3.24 in the perfect film"}}, "end_over_the_start_eV": {"r²SCAN": -0.13, "HSE06": -0.14, "DD-PBE0": -0.14, "HISS": 0.07, "HSE06, relaxed": -0.14}, "barrier_eV": {"r²SCAN": 1.0, "HSE06": 1.05, "DD-PBE0": 1.07, "HISS": 1.3, "HSE06, relaxed": 1.05}, "barrier's_range_across_methods": {"eV": 0.31, "percent_of_their_mean": 28}, "zero-point_change_eV": -0.11, "rates": {"100 °C": {"prefactor_THz": 770.0, "log10_of_the_rate_per_second": {"r²SCAN": 1.4, "HSE06": 0.7, "DD-PBE0": 0.4, "HISS": -2.7, "HSE06, relaxed": 0.7}, "range_in_decades": 4.2, "H's_rate_over_D's": 4.3}, "250 °C": {"prefactor_THz": 210.0, "log10_of_the_rate_per_second": {"r²SCAN": 4.7, "HSE06": 4.2, "DD-PBE0": 4.0, "HISS": 1.8, "HSE06, relaxed": 4.2}, "range_in_decades": 3.0, "H's_rate_over_D's": 2.5}, "400 °C": {"prefactor_THz": 120.0, "log10_of_the_rate_per_second": {"r²SCAN": 6.6, "HSE06": 6.2, "DD-PBE0": 6.1, "HISS": 4.3, "HSE06, relaxed": 6.2}, "range_in_decades": 2.3, "H's_rate_over_D's": 2.0}}, "notes": ["At the end, in r²SCAN, the highest filled level lies over the conduction edge or within 0.3 eV of it, so in a larger cell the band may take its electrons."]}, {"hop": "from two H on metals to H₂", "saddles_on_the_way": 1, "H_moves_Å": [3.04, 2.05], "film's_change": {"furthest_move": "In by 0.60 Å", "move_over_0.5_Å": "1 In", "bonds_broken": "2 In–O", "bonds_made": "1 In–O"}, "saddle": {"its_unstable_mode_moves_most": "H", "hydrogen": [{"nearest_O_Å": 2.469, "its_metals": "Ga at 1.90 Å (3 O), Ga at 2.07 Å (4 O), In at 2.28 Å (5 O)", "other_H_Å": 0.957, "Bader_charge_e": -0.04}, {"nearest_O_Å": 2.443, "its_metals": "Ga at 1.73 Å (4 O)", "other_H_Å": 0.957, "Bader_charge_e": -0.29}], "atoms_within_3.5_Å_of_the_moving_H_xyz": "H 0.00 0.00 0.00; H 0.82 -0.43 -0.25; Ga -0.72 1.16 1.32; Ga 1.84 0.96 -0.05; In -1.83 0.61 -1.23; O 1.12 1.26 1.81; O -0.89 -1.16 -2.37; O -0.27 1.75 -2.24; Ga -0.24 -2.68 -1.46; O 2.26 0.32 -2.07; O 1.54 2.68 -0.48; O -3.01 -0.83 -0.24; O -1.56 0.22 2.72; In -2.35 -1.55 1.55; O 1.50 -2.71 -0.99; O -1.37 -3.00 -0.09; In 0.61 0.00 -3.29; O 3.35 0.00 0.37", "imaginary_wavenumber_cm⁻¹": 684}, "end": {"hydrogen_is": "H₂", "hydrogen": [{"nearest_O_Å": 2.411, "other_H_Å": 0.748, "Bader_charge_e": -0.06}, {"nearest_O_Å": 2.138, "other_H_Å": 0.748, "Bader_charge_e": 0.04}], "trapped_electrons": {"of_the_highest_filled_level": "Ga with 3 O has 21% (and gains 0.77 e), In with 5 O has 10% (and gains 0.29 e), Ga with 4 O has 6% (and gains 0.19 e)", "closest_of_those_metals": "Ga–Ga at 2.64 Å, against 2.80 in the perfect film"}}, "end_over_the_start_eV": {"r²SCAN": -0.08, "HSE06": 0.05, "DD-PBE0": 0.07, "HISS": 0.34, "HSE06, relaxed": 0.04}, "barrier_eV": {"r²SCAN": 1.04, "HSE06": 1.14, "DD-PBE0": 1.17, "HISS": 1.44, "HSE06, relaxed": 1.14}, "barrier's_range_across_methods": {"eV": 0.4, "percent_of_their_mean": 34}, "zero-point_change_eV": -0.11, "rates": {"100 °C": {"prefactor_THz": 320.0, "log10_of_the_rate_per_second": {"HSE06": -1.0, "DD-PBE0": -1.3, "HISS": -4.9, "HSE06, relaxed": -0.9}, "range_in_decades": 4.0, "H's_rate_over_D's": 2.4}, "250 °C": {"prefactor_THz": 140.0, "log10_of_the_rate_per_second": {"HSE06": 3.1, "DD-PBE0": 2.9, "HISS": 0.3, "HSE06, relaxed": 3.2}, "range_in_decades": 2.9, "H's_rate_over_D's": 1.9}, "400 °C": {"prefactor_THz": 99.0, "log10_of_the_rate_per_second": {"HSE06": 5.4, "DD-PBE0": 5.3, "HISS": 3.2, "HSE06, relaxed": 5.4}, "range_in_decades": 2.2, "H's_rate_over_D's": 1.7}}, "notes": ["At the saddle, in r²SCAN, the highest filled level lies over the conduction edge or within 0.3 eV of it, so in a larger cell the band may take its electrons."]}, {"hop": "H moves among the metals", "saddles_on_the_way": 1, "H_moves_Å": [3.3, 0.93], "film's_change": {"furthest_move": "O by 1.15 Å", "move_over_0.5_Å": "2 O", "bonds_broken": "1 In–O"}, "saddle": {"its_unstable_mode_moves_most": "H", "hydrogen": [{"nearest_O_Å": 2.209, "its_metals": "Ga at 1.63 Å (3 O), In at 2.24 Å (4 O)", "other_H_Å": 2.797, "Bader_charge_e": -0.39}, {"nearest_O_Å": 2.517, "its_metals": "Ga at 1.69 Å (4 O), Ga at 2.05 Å (3 O), In at 2.40 Å (5 O)", "other_H_Å": 2.797, "Bader_charge_e": -0.51}], "atoms_within_3.5_Å_of_the_moving_H_xyz": "H 0.00 0.00 0.00; Ga 1.58 0.04 0.43; O -0.70 1.02 -1.83; In -1.09 0.39 1.92; O 1.13 -1.40 1.49; O 1.39 1.89 0.38; O -1.72 -1.45 1.13; O -0.56 -2.04 -1.42; In 0.41 -0.63 -2.59; In -0.34 2.62 -0.55; H 2.34 -0.94 -1.21; In 0.12 -2.88 0.34; O -1.97 1.99 0.83", "imaginary_wavenumber_cm⁻¹": 373}, "end": {"hydrogen_is": "two H on metals", "hydrogen": [{"nearest_O_Å": 2.263, "its_metals": "Ga at 1.62 Å (3 O), In at 1.87 Å (4 O)", "other_H_Å": 4.094, "Bader_charge_e": -0.44}, {"nearest_O_Å": 2.589, "its_metals": "Ga at 1.60 Å (3 O), In at 2.33 Å (5 O)", "other_H_Å": 4.094, "Bader_charge_e": -0.45}]}, "end_over_the_start_eV": {"r²SCAN": 0.62, "HSE06": 0.53, "DD-PBE0": 0.53, "HISS": 0.5, "HSE06, relaxed": 0.53}, "barrier_eV": {"r²SCAN": 1.1, "HSE06": 1.1, "DD-PBE0": 1.11, "HISS": 1.25, "HSE06, relaxed": 1.1}, "barrier's_range_across_methods": {"eV": 0.15, "percent_of_their_mean": 14}, "zero-point_change_eV": -0.09, "rates": {"100 °C": {"prefactor_THz": 440.0, "log10_of_the_rate_per_second": {"r²SCAN": -0.2, "HSE06": -0.3, "DD-PBE0": -0.4, "HISS": -2.3, "HSE06, relaxed": -0.3}, "range_in_decades": 2.1, "H's_rate_over_D's": 2.2}, "250 °C": {"prefactor_THz": 250.0, "log10_of_the_rate_per_second": {"r²SCAN": 3.8, "HSE06": 3.8, "DD-PBE0": 3.7, "HISS": 2.3, "HSE06, relaxed": 3.8}, "range_in_decades": 1.5, "H's_rate_over_D's": 1.8}, "400 °C": {"prefactor_THz": 190.0, "log10_of_the_rate_per_second": {"r²SCAN": 6.0, "HSE06": 6.0, "DD-PBE0": 5.9, "HISS": 4.9, "HSE06, relaxed": 6.0}, "range_in_decades": 1.2, "H's_rate_over_D's": 1.6}}}]}], "note_on_the_runs": "A run of rough relaxations has up to four, with the time of all and the steps of the longest.", "run_times": ["rough r²SCAN relaxations of a search, in our DFT code, 8 runs (181 atoms): 358 to 921 s each on 8 vCPUs (AMD EPYC, Intel Xeon).", "rough r²SCAN bands, with their saddles and descents, in our DFT code, 16 runs (181 atoms): 385 to 1,966 s each on 8 vCPUs (AMD EPYC, Intel Xeon).", "r²SCAN saddle search and single point, in our DFT code, 4 runs (181 atoms): 244 to 267 s each on 8 vCPUs (AMD EPYC).", "single points in HSE06, DD-PBE0, HISS, with the search for lower states, in our DFT code, 5 runs (181 atoms): 1,166 to 3,934 s each on 16 vCPUs (AMD EPYC, Intel Xeon).", "HSE06 saddle search and single point, in our DFT code (181 atoms): 34 s on one H100.", "r²SCAN relaxation and single point, in our DFT code, 3 runs (181 atoms): 196 to 243 s each on 8 vCPUs (AMD EPYC).", "HSE06 relaxation and single point, in our DFT code, 3 runs (181 atoms): 518 to 1,919 s each on 16 vCPUs (AMD EPYC, Intel Xeon).", "the whole cell's rough r²SCAN force constants, by finite differences, in our DFT code, 4 runs (181 atoms): 13,246 to 18,154 s each on 4 vCPUs (AMD EPYC).", "HSE06 saddle search and single point, in our DFT code, 2 runs (181 atoms): 1,547 to 1,709 s each on 16 vCPUs (Intel Xeon).", "single points in HSE06, DD-PBE0, HISS, with the search for lower states, in our DFT code (181 atoms): 43 s on one H100."]}